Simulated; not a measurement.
{"material": "Fm-3m Pt(110) on Cmcm La₃TaO₇(001)", "family": "metals on semiconductors and insulators", "design": {"substrate": "La3TaO7", "film": "Pt", "fit": 1}, "method": "One abrupt interface between two stoichiometric slabs in vacuum, at 0 K, with the film strained to the substrate. Indices are on the axes of each space group's standard setting. Each crystal was relaxed beforehand in r²SCAN+rVV10 in VASP. The learned potential PET-MAD ranked its faces and endings, and with D3 chose the arrangement, and but for magnetic metals and some other magnets set the film's thinning and inner displacements and each slab's far face, which DFT holds as they are. r²SCAN+rVV10 in our DFT code (PAW, 480 eV, dipole correction) relaxed up to 6 Å on each side of the interface, and the same atoms of each slab alone, for up to three pairs of endings. The values are those of the pair with the highest work of separation less the cost of its two cuts, which is the potential's less what the bare slabs gain in DFT. Band edges are those of the unstrained bulk crystals in HSE06, plus any spin–orbit shift from r²SCAN in VASP, lined up by the atoms' potentials in each slab's middle, and followed to the interface along any field there.", "check_against_measurements": {"summary": "The barriers were compared with published measurements on 249 pairs, whatever face was measured and with a pair's two barriers related by its measured gap, and were 0.45 eV off for electrons and 0.53 for holes (root mean square), with the largest misses on wide gaps. Their differences between two substrates under one metal beat predicting none, though for electrons only narrowly without the gaps of over 5 eV, but those between two metals on one substrate didn't: they were 0.44 eV off against 0.38, though 70% of those measured at 0.2 eV or more had the right sign. The works were compared with those of 62 pairs, mostly from liquid drops on ceramics or glass and then raised by 28% (the median by which the solid metals' calculated surface energies exceed their liquids' measured surface tensions), and were 0.76 J/m² too high on average, most of all on nitrides, SiC and diamond, and their differences were worse than predicting none (1.04 against 0.54 J/m²). The dipole is unchecked. Where two metals' barriers were calculated to differ by 0.65 eV or more, the measured difference was typically a third of that, so a ranking of metals is the calculation's, and may not hold in real contacts. The 25 electron barriers that were calculated at 0.6 eV or less, with 1.5 eV or more for holes, were 0.5 eV too low on average. About a fifth of the library was added after this comparison: most of its magnets, ordered alloys and semimetals, every crystal of over 24 atoms, and those with Pr, Nd or a noble gas. Eleven electron barriers with those metals, seven of them Cr's, were then 0.77 eV off, or 0.43 without Cr on BN, which was 2.2 eV too low. Three more were stopped unfinished.", "properties": {"electron barrier": {"bar": "missed, with an error in a change of substrate of 0.63 eV, against a bar of 0.40 and 1.31 for predicting no change", "least_change_taken_as_resolved": "0.65 eV"}, "hole barrier": {"bar": "missed, with an error in a change of substrate of 0.80 eV, against a bar of 0.40 and 1.71 for predicting no change", "least_change_taken_as_resolved": "0.8 eV"}}, "failed": {"a barrier's change between two metals on one substrate": "an error of 0.44 eV, against a bar of 0.40 and 0.38 for predicting no change", "work of separation": "an error in a change of 1.04 J/m², against a bar of 0.45 and 0.54 for predicting no change"}}, "known_limit": "Against measurements of liquid metals on crystals with a gap, this method's works of separation did worse than predicting no change. They are those of ideal, clean faces, and can be many times the measured ones, above all on diamond, SiC and nitrides.", "warnings": ["Nothing tests how far the two crystals would react in time, or whether this interface could be grown. Other faces, endings or oxygen contents can give very different values."], "caution": "Some of these results are doubtful; see the notes after them.", "substrate": {"formula": "La3TaO7", "space_group": "Cmcm", "lattice_lengths_A": [11.17, 7.529, 7.749], "face": "(001)", "cells_in_the_ending": 1, "outer_planes_before_relaxing": "LaTaO₂, O₂ at 0.5 Å, La₂O₃ at 2.2 Å", "on_the_relaxed_bare_face": "each element's outermost atom lies at a depth of 0.0 Å for O, 0.5 Å for La and 0.8 Å for Ta", "hse06_gap_eV": 4.93, "r2scan_rvv10_gap_without_spin_orbit_coupling_eV": 3.94, "spin_orbit_coupling_included": true, "bare_ionisation_energy_eV": 6.61, "bare_electron_affinity_eV": 1.68}, "film": {"formula": "Pt", "space_group": "Fm-3m", "lattice_lengths_A": [3.935, 3.935, 3.935], "face": "(110)", "cells_in_the_ending": 1, "outer_planes_before_relaxing": "Pt, Pt at 1.4 Å, Pt at 2.8 Å", "note": "The lattice lengths are the unstrained crystal's, and the bare levels the strained film's.", "bare_work_function_eV": 5.48}, "fit": "4 cells of Pt(110) on 1 of La₃TaO₇(001), with [1-11] along [1-10], in 42.1 Å² and 91 atoms; the film is strained by +0.4% and −4.3% in the plane and +3.9% along its normal", "values": {"electron_barrier_eV": 2.09, "hole_barrier_eV": 2.83, "work_of_separation_J_per_m2": 1.93, "shortest_distance_across_A": 2.04, "interface_dipole_eV": 1.71}, "standard_errors": {}, "definitions": {"electron_barrier_eV": "The substrate's conduction edge less the Fermi level.", "hole_barrier_eV": "The Fermi level less the substrate's valence edge.", "work_of_separation_J_per_m2": "The energy to part the interface into two relaxed slabs, with the film still strained.", "shortest_distance_across_A": "The shortest distance between an atom of the substrate and one of the film.", "interface_dipole_eV": "How far joining raises the film's levels against the substrate's, from where a common vacuum level puts them."}, "search": ["the learned potential PET-MAD, with D3's dispersion, relaxed 32 placings of 2 pairs of endings, and has a work of separation of 2.01 J/m² for this one", "La₃TaO₇ ends, before relaxing and in one cell of its face, in LaTaO₂, O₂ at 0.5 Å, La₂O₃ at 2.2 Å"], "other_endings": ["in the same DFT with La₃TaO₇ ending in La₂O₃, LaTaO₂ at 1.8 Å, O₂ at 2.2 Å, which ranks 0.21 J/m² behind: electron barrier 2.29 eV, hole barrier 2.64 eV, dipole +3.04 eV and work of separation 1.80 J/m², with a bare ionisation energy of 5.09 eV for La₃TaO₇ and Pt–O nearest across (its joined cell's furthest atom, of Pt, moved 0.25 Å)"], "bonding": "shortest distance across 2.04 Å (Pt–O, the film's atom first); contacts within 1.17 times their covalent radii and 0.7 Å of both atoms' shortest: Pt–O 9.5 per nm² at 2.04–2.16 Å, Pt–Ta 7.1 per nm² at 2.77–3.15 Å, Pt–La 2.4 per nm² at 3.43 Å", "structure": {"cell_A": [[6.735, 0.0, 0.0], [2.527, 6.243, 0.0], [0.0, 0.0, 44.8]], "symbols": "La La O O O O O La Ta O O La La O O O O O La Ta O O La La O O O O O La Ta O O La La O O O O O La Ta O O La La O O O O O La Ta O O Pt Pt Pt Pt Pt Pt Pt Pt Pt Pt Pt Pt Pt Pt Pt Pt Pt Pt Pt Pt Pt Pt Pt Pt Pt Pt Pt Pt Pt Pt Pt Pt Pt Pt Pt Pt", "substrate_atoms": 55, "positions_from_the_learned_potential_A": [[7.39, 3.21, 7.15], [3.52, 0.59, 7.15], [4.94, 2.66, 7.07], [1.3, 1.07, 7.1], [7.79, 5.44, 7.11], [2.67, 3.55, 8.64], [4.97, 5.1, 8.64], [2.64, 6.09, 8.84], [4.61, 3.15, 8.9], [6.55, 2.86, 9.28], [4.15, 1.25, 9.27], [1.71, 2.92, 10.89], [5.91, 5.76, 10.89], [4.33, 3.56, 10.88], [8.19, 5.26, 10.84], [1.31, 0.62, 10.85], [6.57, 2.74, 12.53], [4.26, 1.19, 12.53], [0.0, 0.0, 12.79], [4.63, 3.12, 12.79], [2.7, 3.5, 13.06], [5.0, 5.06, 13.06], [7.57, 3.29, 14.73], [3.37, 0.46, 14.73], [4.9, 2.72, 14.73], [1.09, 0.97, 14.73], [7.95, 5.59, 14.73], [2.7, 3.5, 16.4], [5.0, 5.06, 16.4], [0.0, 0.0, 16.67], [4.63, 3.12, 16.67], [6.57, 2.74, 16.93], [4.26, 1.19, 16.93], [1.69, 2.96, 18.6], [5.89, 5.79, 18.6], [4.36, 3.53, 18.6], [8.17, 5.27, 18.6], [1.31, 0.65, 18.6], [6.55, 2.75, 20.28], [4.26, 1.2, 20.29], [2.54, 6.22, 20.51], [4.63, 3.13, 20.6], [2.68, 3.53, 20.77], [4.99, 5.08, 20.78], [7.59, 3.26, 22.46], [3.39, 0.43, 22.46], [4.83, 2.83, 22.52], [1.11, 0.93, 22.43], [7.98, 5.56, 22.43], [2.72, 3.5, 24.15], [4.99, 5.04, 24.15], [2.55, 6.21, 24.31], [4.62, 3.14, 24.58], [6.57, 2.59, 24.47], [4.4, 1.12, 24.47], [6.91, 2.24, 37.73], [2.59, 6.14, 36.44], [4.59, 0.68, 34.94], [2.59, 6.15, 33.48], [6.91, 2.24, 32.05], [2.59, 6.14, 30.62], [6.9, 2.24, 29.14], [2.61, 6.11, 27.67], [6.9, 2.3, 26.46], [4.59, 0.68, 37.73], [7.01, 4.58, 36.44], [4.8, 5.37, 34.94], [7.01, 4.59, 33.48], [4.59, 0.68, 32.05], [7.01, 4.59, 30.61], [4.59, 0.68, 29.14], [7.06, 4.62, 27.74], [4.54, 0.71, 26.46], [4.8, 5.36, 37.73], [4.7, 3.02, 36.44], [2.49, 3.8, 34.94], [4.7, 3.02, 33.48], [4.8, 5.37, 32.05], [4.69, 3.03, 30.61], [4.79, 5.37, 29.13], [4.68, 3.04, 27.77], [4.87, 5.31, 26.29], [2.49, 3.8, 37.73], [2.38, 1.46, 36.44], [6.91, 2.24, 34.94], [2.38, 1.46, 33.48], [2.49, 3.8, 32.05], [2.38, 1.46, 30.61], [2.48, 3.81, 29.13], [2.32, 1.43, 27.74], [2.51, 3.72, 26.28]], "relaxed_positions_A": [[7.39, 3.21, 7.15], [3.52, 0.59, 7.15], [4.94, 2.66, 7.07], [1.3, 1.07, 7.1], [7.79, 5.44, 7.11], [2.67, 3.55, 8.64], [4.97, 5.1, 8.64], [2.64, 6.09, 8.84], [4.61, 3.15, 8.9], [6.55, 2.86, 9.28], [4.15, 1.25, 9.27], [1.71, 2.92, 10.89], [5.91, 5.76, 10.89], [4.33, 3.56, 10.88], [8.19, 5.26, 10.84], [1.31, 0.62, 10.85], [6.57, 2.74, 12.53], [4.26, 1.19, 12.53], [0.0, 0.0, 12.79], [4.63, 3.12, 12.79], [2.7, 3.5, 13.06], [5.0, 5.06, 13.06], [7.57, 3.29, 14.73], [3.37, 0.46, 14.73], [4.9, 2.72, 14.73], [1.09, 0.97, 14.73], [7.95, 5.59, 14.73], [2.7, 3.5, 16.4], [5.0, 5.06, 16.4], [0.0, 0.0, 16.67], [4.63, 3.12, 16.67], [6.57, 2.74, 16.93], [4.26, 1.19, 16.93], [1.69, 2.96, 18.6], [5.89, 5.79, 18.6], [4.36, 3.53, 18.6], [8.17, 5.27, 18.6], [1.31, 0.65, 18.6], [6.55, 2.74, 20.3], [4.27, 1.2, 20.3], [2.52, 6.26, 20.5], [4.62, 3.14, 20.59], [2.68, 3.51, 20.8], [5.0, 5.08, 20.8], [7.55, 3.29, 22.46], [3.38, 0.48, 22.46], [4.84, 2.82, 22.53], [1.1, 0.95, 22.44], [7.97, 5.58, 22.44], [2.71, 3.51, 24.16], [4.99, 5.05, 24.16], [2.55, 6.21, 24.27], [4.62, 3.14, 24.59], [6.56, 2.6, 24.51], [4.39, 1.14, 24.51], [6.93, 2.21, 37.73], [2.61, 6.11, 36.44], [4.61, 0.65, 34.94], [2.61, 6.12, 33.48], [6.92, 2.21, 32.05], [2.61, 6.11, 30.61], [6.92, 2.21, 29.17], [2.63, 6.09, 27.7], [6.96, 2.26, 26.48], [4.61, 0.65, 37.73], [7.03, 4.55, 36.44], [4.82, 5.34, 34.94], [7.03, 4.56, 33.48], [4.61, 0.65, 32.05], [7.03, 4.56, 30.61], [4.62, 0.66, 29.17], [7.07, 4.57, 27.77], [4.56, 0.64, 26.48], [4.82, 5.33, 37.73], [4.72, 2.99, 36.44], [2.51, 3.78, 34.94], [4.71, 3.0, 33.48], [4.82, 5.34, 32.05], [4.71, 3.0, 30.6], [4.82, 5.33, 29.15], [4.7, 3.01, 27.74], [4.88, 5.31, 26.3], [2.51, 3.77, 37.73], [2.4, 1.43, 36.44], [6.93, 2.21, 34.94], [2.4, 1.43, 33.48], [2.5, 3.78, 32.05], [2.4, 1.43, 30.61], [2.51, 3.78, 29.15], [2.37, 1.41, 27.77], [2.51, 3.71, 26.3]], "largest_force_eV_per_A": 0.03}, "notes_on_the_results": {"warnings": ["Alone, the slab of La₃TaO₇ has rearranged, moving an atom of O by 1.6 Å. Its bare levels are that slab's, and the work is measured against it."]}, "run_times": ["structure search with the learned potential PET-MAD and D3 (91 atoms): 220 s on 16 vCPUs (AMD EPYC).", "r²SCAN+rVV10 potentials and edges of a bulk crystal in our DFT code (22 atoms): 7 s on 16 vCPUs (AMD EPYC).", "HSE06 band edges of a bulk crystal in our DFT code (22 atoms): 7 s on 60 vCPUs (AMD EPYC).", "r²SCAN+rVV10 relaxation of a slab in our DFT code, 5 runs (36 to 91 atoms): 82 to 815 s each on 16 vCPUs (AMD EPYC, Intel Xeon).", "r²SCAN+rVV10 single point of a slab in our DFT code, 5 runs (36 to 91 atoms): 146 to 408 s each on 16 vCPUs (AMD EPYC, Intel Xeon)."]}